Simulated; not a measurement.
{"material": "Fd-3m Si(111) on Fm-3m Mg₂Ge(111)", "family": "junctions of semiconductors and insulators", "design": {"substrate": "Mg2Ge", "film": "Si", "fit": 1}, "method": "One abrupt interface between two stoichiometric slabs in vacuum, at 0 K, with the film strained to the substrate. Indices are on the axes of each space group's standard setting. Each crystal was relaxed beforehand in r²SCAN+rVV10 in VASP. The learned potential PET-MAD ranked its faces and endings, and with D3 chose the arrangement, and but for magnetic metals and some other magnets set the film's thinning and inner displacements and each slab's far face, which DFT holds as they are. r²SCAN+rVV10 in our DFT code (PAW, 480 eV, dipole correction) relaxed up to 6 Å on each side of the interface, and the same atoms of each slab alone, for up to three pairs of endings. The values are those of the pair with the highest work of separation less the cost of its two cuts, which is the potential's less what the bare slabs gain in DFT. A bare slab of diamond, Si, Ge or SiC is then run again, as a single point, from parallel and opposed spins on its atoms that lack a fourth neighbour. If that lowers it by over 0.02 J/m², the joined cell is run from the same start. A cell that spin lowers by over 0.005 J/m², and leaves with a force of over 0.3 eV/Å, is relaxed again with it, and each cell's lowest state counts. That is done for the first pair of endings, and for any other that trails it by less than the first's bare slabs gain plus 0.15 J/m², and their ranking then counts each joined cell's gain too. Band edges are those of the unstrained bulk crystals in HSE06, plus any spin–orbit shift, lined up by the atoms' potentials in each slab's middle, and followed to the interface along any field there. The spin–orbit shifts of Mg₂Ge are from r²SCAN in VASP.", "check_against_measurements": {"summary": "The valence offsets were compared with published measurements on 103 pairs, whatever face was measured, and the conduction offsets on 40, many of them derived from measured gaps. They were 0.91 and 0.93 eV off (root mean square). Half of the valence offsets were within 0.38 eV, but 19 missed by over 1 eV, and the worst by 3.9 eV. Sorted afterwards, those with a face that is said to be made neutral by a partly filled plane, or with a warning of a field, did no better than predicting no change, and those with a gap of over 6 eV were about 1.2 eV off. The work and the dipole are unchecked. About a fifth of the library was added after this comparison: most of its magnets, ordered alloys and semimetals, every crystal of over 24 atoms, and those with Pr, Nd or a noble gas.", "properties": {"valence offset": {"bar": "missed, with a mean error in a change of 0.92 eV, against a bar of 0.35 and 1.76 for predicting no change", "least_change_taken_as_resolved": "0.95 eV"}, "conduction offset": {"bar": "missed, with a mean error in a change of 0.70 eV, against a bar of 0.35 and 1.42 for predicting no change", "least_change_taken_as_resolved": "0.95 eV"}}}, "known_limit": "Our DFT code often warns that a k-mesh, which is shifted off Γ, lacks the crystal's symmetry. For 107 bulk crystals with that warning, the HSE06 gaps were within 0.1 eV of VASP's. Its effect on the slabs is untested.", "warnings": ["Nothing tests how far the two crystals would react in time, or whether this interface could be grown. Other faces, endings or oxygen contents can give very different values."], "caution": "Some of these results are doubtful; see the notes after them.", "substrate": {"formula": "Mg2Ge", "space_group": "Fm-3m", "lattice_lengths_A": [6.343, 6.343, 6.343], "face": "(111)", "cells_in_the_ending": 1, "outer_planes_before_relaxing": "Mg, Ge at 0.9 Å, Mg at 1.8 Å", "on_the_relaxed_bare_face": "each element's outermost atom lies at a depth of 0.0 Å for Mg and 0.7 Å for Ge", "hse06_gap_eV": 0.42, "r2scan_rvv10_gap_without_spin_orbit_coupling_eV": 0.39, "spin_orbit_coupling_included": true, "bare_ionisation_energy_eV": 3.28, "bare_electron_affinity_eV": 2.86}, "film": {"formula": "Si", "space_group": "Fd-3m", "lattice_lengths_A": [5.431, 5.431, 5.431], "face": "(111)", "cells_in_the_ending": 1, "outer_planes_before_relaxing": "Si, Si at 0.8 Å", "note": "The lattice lengths are the unstrained crystal's, and the bare levels the strained film's.", "hse06_gap_eV": 1.12, "r2scan_rvv10_gap_without_spin_orbit_coupling_eV": 0.72, "spin_orbit_coupling_included": false, "bare_ionisation_energy_eV": 5.23, "bare_electron_affinity_eV": 4.11}, "fit": "4 cells of Si(111) on 3 of Mg₂Ge(111), with [1-10] along [1-21], in 52.3 Å² and 131 atoms; the film is strained by +1.1% and +1.1% in the plane and −0.4% along its normal", "values": {"valence_offset_eV": -0.22, "conduction_offset_eV": 0.47, "work_of_separation_J_per_m2": 1.32, "shortest_distance_across_A": 2.6, "interface_dipole_eV": 1.73, "alignment": "straddling (type I), with the lower conduction edge in Mg₂Ge and the higher valence edge in Mg₂Ge"}, "standard_errors": {}, "definitions": {"valence_offset_eV": "The film's valence edge less the substrate's.", "conduction_offset_eV": "The film's conduction edge less the substrate's.", "work_of_separation_J_per_m2": "The energy to part the interface into two relaxed slabs, with the film still strained.", "shortest_distance_across_A": "The shortest distance between an atom of the substrate and one of the film.", "interface_dipole_eV": "How far joining raises the film's levels against the substrate's, from where a common vacuum level puts them."}, "search": ["the learned potential PET-MAD, with D3's dispersion, relaxed 32 placings, and has a work of separation of 1.38 J/m² for this one", "Mg₂Ge ends, before relaxing and in one cell of its face, in Mg, Ge at 0.9 Å, Mg at 1.8 Å", "Si ends, before relaxing and in one cell of its face, in Si, Si at 0.8 Å", "the far face of Si, away from the interface, is capped with hydrogen, which the count of atoms includes"], "other_endings": [], "bonding": "shortest distance across 2.60 Å (Si–Ge, the film's atom first); contacts within 1.17 times their covalent radii and 0.7 Å of both atoms' shortest: Si–Ge 1.9 per nm² at 2.60 Å, Si–Mg 5.7 per nm² at 2.64 Å", "structure": {"cell_A": [[0.0, 7.768, 0.0], [-6.727, -3.884, 0.0], [0.0, 0.0, 64.0]], "symbols": "Mg Ge Mg Mg Ge Mg Mg Ge Mg Mg Ge Mg Mg Ge Mg Mg Ge Mg Mg Ge Mg Mg Ge Mg Mg Ge Mg Mg Ge Mg Mg Ge Mg Mg Ge Mg Mg Ge Mg Mg Ge Mg Mg Ge Mg Mg Ge Mg Mg Ge Mg Mg Ge Mg Mg Ge Mg Mg Ge Mg Mg Ge Mg Si Si Si Si Si Si Si Si Si Si Si Si Si Si Si Si H Si Si Si Si Si Si Si Si Si Si Si Si Si Si Si Si H Si Si Si Si Si Si Si Si Si Si Si Si Si Si Si Si H Si Si Si Si Si Si Si Si Si Si Si Si Si Si Si Si H", "substrate_atoms": 63, "positions_from_the_learned_potential_A": [[-4.49, 2.59, 6.92], [-4.49, -0.0, 7.62], [-2.24, 1.3, 8.62], [-4.48, -0.0, 10.42], [-2.24, 1.29, 11.36], [-4.48, 2.59, 12.26], [-2.24, 1.29, 14.09], [-4.48, 2.59, 15.0], [-4.48, 0.0, 15.92], [-4.48, 2.59, 17.75], [-4.48, 0.0, 18.66], [-2.24, 1.29, 19.58], [-4.48, 0.0, 21.41], [-2.24, 1.29, 22.33], [-4.48, 2.59, 23.24], [-2.24, 1.29, 25.07], [-4.46, 2.6, 26.0], [-4.49, -0.0, 26.91], [-4.45, 2.61, 28.84], [-4.49, -0.0, 29.53], [-2.26, 1.09, 30.66], [-0.0, 2.59, 6.92], [-0.0, -0.0, 7.62], [-4.48, -2.59, 8.62], [-6.73, 3.88, 10.42], [-4.48, -2.59, 11.36], [-0.0, 2.59, 12.26], [-4.48, -2.59, 14.09], [0.0, 2.59, 15.0], [0.0, 0.0, 15.92], [0.0, 2.59, 17.75], [0.0, 0.0, 18.66], [-4.48, -2.59, 19.58], [0.0, 0.0, 21.41], [-4.48, -2.59, 22.33], [0.0, 2.59, 23.24], [-4.48, -2.59, 25.07], [-0.03, 2.6, 26.0], [-0.0, -0.0, 26.94], [-0.04, 2.6, 28.83], [-0.01, -0.0, 29.57], [-4.66, -2.48, 30.66], [-2.24, -1.29, 6.92], [-2.24, 3.88, 7.62], [-6.73, 1.3, 8.62], [-2.24, 3.88, 10.42], [-6.73, 1.29, 11.36], [-2.24, 6.47, 12.26], [-0.0, 5.18, 14.09], [-2.24, -1.29, 15.0], [-2.24, 3.88, 15.92], [-2.24, -1.29, 17.75], [-2.24, 3.88, 18.66], [-0.0, 5.18, 19.58], [-2.24, 3.88, 21.41], [0.0, 5.18, 22.33], [-2.24, -1.29, 23.24], [0.0, 5.18, 25.07], [-2.24, 6.44, 26.0], [-2.25, 3.89, 26.8], [-2.24, 6.43, 28.84], [-2.25, 3.88, 30.18], [-6.55, 1.38, 30.66], [-3.39, -1.95, 55.59], [-1.15, 5.82, 54.85], [-1.14, 5.82, 52.5], [-2.27, -0.01, 51.73], [-2.26, -0.01, 49.38], [-3.38, -1.95, 48.62], [-3.38, -1.95, 46.26], [-1.14, 5.82, 45.49], [-1.14, 5.82, 43.14], [-2.26, -0.01, 42.37], [-2.26, -0.01, 40.02], [-3.38, -1.95, 39.25], [-3.39, 5.81, 36.91], [-1.16, 5.81, 36.11], [-1.15, 5.83, 33.73], [-2.28, 0.01, 33.04], [-3.39, -1.95, 57.08], [-3.39, 1.93, 55.59], [-1.15, 1.93, 54.85], [-1.14, 1.93, 52.5], [-2.27, 3.87, 51.73], [-2.26, 3.87, 49.38], [-3.38, 1.93, 48.62], [-3.38, 1.93, 46.26], [-1.14, 1.93, 45.49], [-1.14, 1.93, 43.14], [-2.26, 3.87, 42.37], [-2.26, 3.87, 40.02], [-3.38, 1.93, 39.25], [-3.37, 1.94, 36.91], [-1.13, 1.96, 36.11], [-1.12, 1.95, 33.74], [-2.25, 3.88, 32.81], [-3.39, 1.94, 57.08], [-0.03, -0.01, 55.59], [-4.51, 3.88, 54.85], [-4.51, 3.87, 52.5], [-5.63, -1.95, 51.73], [-5.62, -1.95, 49.38], [-0.02, -0.01, 48.62], [-0.02, -0.01, 46.26], [-4.5, 3.87, 45.49], [-4.5, 3.87, 43.14], [-5.63, -1.95, 42.37], [-5.62, -1.95, 40.02], [-0.02, -0.01, 39.25], [-0.01, -0.0, 36.86], [-4.48, 3.87, 36.11], [-4.49, 3.87, 33.74], [-5.59, -1.92, 33.04], [-0.03, -0.01, 57.08], [-0.03, 3.88, 55.59], [-4.51, -0.01, 54.85], [-4.51, -0.01, 52.5], [-5.63, 1.93, 51.73], [-5.62, 1.93, 49.38], [-0.02, 3.87, 48.62], [-0.02, 3.87, 46.26], [-4.5, -0.01, 45.49], [-4.5, -0.01, 43.14], [-5.63, 1.93, 42.37], [-5.62, 1.93, 40.02], [-0.02, 3.87, 39.25], [-0.02, 3.89, 36.9], [-4.5, -0.0, 36.18], [-4.5, 0.0, 33.85], [-5.62, 1.91, 33.04], [-0.03, 3.88, 57.08]], "relaxed_positions_A": [[-4.49, 2.59, 6.92], [-4.49, -0.0, 7.62], [-2.24, 1.3, 8.62], [-4.48, -0.0, 10.42], [-2.24, 1.29, 11.36], [-4.48, 2.59, 12.26], [-2.24, 1.29, 14.09], [-4.48, 2.59, 15.0], [-4.48, 0.0, 15.92], [-4.48, 2.59, 17.75], [-4.48, 0.0, 18.66], [-2.24, 1.29, 19.58], [-4.48, 0.0, 21.41], [-2.24, 1.29, 22.33], [-4.48, 2.59, 23.24], [-2.24, 1.29, 25.07], [-4.47, 2.6, 26.02], [-4.49, -0.0, 26.91], [-4.46, 2.61, 28.85], [-4.49, -0.0, 29.55], [-2.27, 1.15, 30.62], [-0.0, 2.59, 6.92], [-0.0, -0.0, 7.62], [-4.48, -2.59, 8.62], [-6.73, 3.88, 10.42], [-4.48, -2.59, 11.36], [0.0, 2.59, 12.26], [-4.48, -2.59, 14.09], [0.0, 2.59, 15.0], [0.0, 0.0, 15.92], [0.0, 2.59, 17.75], [0.0, 0.0, 18.66], [-4.48, -2.59, 19.58], [0.0, 0.0, 21.41], [-4.48, -2.59, 22.33], [0.0, 2.59, 23.24], [-4.48, -2.59, 25.07], [-0.02, 2.6, 26.02], [-0.0, -0.0, 26.94], [-0.03, 2.6, 28.85], [-0.0, -0.0, 29.62], [-4.6, -2.5, 30.62], [-2.24, -1.29, 6.92], [-2.24, 3.88, 7.62], [-6.73, 1.3, 8.62], [-2.24, 3.88, 10.42], [-6.73, 1.29, 11.36], [-2.24, 6.47, 12.26], [0.0, 5.18, 14.09], [-2.24, -1.29, 15.0], [-2.24, 3.88, 15.92], [-2.24, -1.29, 17.75], [-2.24, 3.88, 18.66], [0.0, 5.18, 19.58], [-2.24, 3.88, 21.41], [0.0, 5.18, 22.33], [-2.24, -1.29, 23.24], [0.0, 5.18, 25.07], [-2.24, 6.45, 26.02], [-2.24, 3.88, 26.85], [-2.24, 6.44, 28.85], [-2.25, 3.88, 30.14], [-6.6, 1.34, 30.61], [-3.38, -1.94, 55.49], [-1.14, 5.83, 54.76], [-1.13, 5.82, 52.41], [-2.26, -0.0, 51.64], [-2.25, -0.0, 49.29], [-3.37, -1.94, 48.52], [-3.37, -1.94, 46.17], [-1.13, 5.82, 45.4], [-1.13, 5.82, 43.05], [-2.25, -0.0, 42.28], [-2.25, -0.0, 39.92], [-3.37, -1.94, 39.16], [-3.38, 5.82, 36.81], [-1.15, 5.81, 36.02], [-1.12, 5.81, 33.65], [-2.27, -0.02, 32.98], [-3.38, -1.94, 56.99], [-3.38, 1.94, 55.49], [-1.14, 1.94, 54.76], [-1.13, 1.94, 52.41], [-2.26, 3.88, 51.64], [-2.25, 3.88, 49.29], [-3.37, 1.94, 48.52], [-3.37, 1.94, 46.17], [-1.13, 1.94, 45.4], [-1.13, 1.94, 43.05], [-2.25, 3.88, 42.28], [-2.25, 3.88, 39.92], [-3.37, 1.94, 39.16], [-3.37, 1.94, 36.81], [-1.13, 1.96, 36.02], [-1.15, 1.94, 33.65], [-2.25, 3.88, 32.74], [-3.38, 1.94, 56.99], [-0.02, 0.0, 55.49], [-4.5, 3.88, 54.76], [-4.5, 3.88, 52.41], [-5.62, -1.94, 51.64], [-5.62, -1.94, 49.29], [-0.01, -0.0, 48.52], [-0.01, -0.0, 46.17], [-4.49, 3.88, 45.4], [-4.49, 3.88, 43.05], [-5.62, -1.94, 42.28], [-5.62, -1.94, 39.92], [-0.01, -0.0, 39.16], [-0.01, -0.0, 36.77], [-4.48, 3.87, 36.02], [-4.49, 3.9, 33.65], [-5.63, -1.92, 32.97], [-0.02, 0.0, 56.99], [-0.02, 3.88, 55.49], [-4.5, 0.0, 54.76], [-4.5, -0.0, 52.41], [-5.62, 1.94, 51.64], [-5.62, 1.94, 49.29], [-0.01, 3.88, 48.52], [-0.01, 3.88, 46.17], [-4.49, -0.0, 45.4], [-4.49, -0.0, 43.05], [-5.62, 1.94, 42.28], [-5.62, 1.94, 39.92], [-0.01, 3.88, 39.16], [-0.02, 3.89, 36.81], [-4.5, -0.0, 36.08], [-4.5, -0.0, 33.73], [-5.59, 1.93, 32.98], [-0.02, 3.89, 56.99]], "largest_force_eV_per_A": 0.013}, "spins_of_the_dangling_bonds": ["from a start with opposed spins, and in our DFT code's spheres, the 4 atoms with dangling bonds on Si's joining face keep 0.23 µB, of both signs, when it's bare, and next to none in the joined cell", "spin on the dangling bonds of its joining face lowers Si's bare slab by 0.20 J/m², once it's relaxed again", "starting the dangling bonds with spin lowers the joined cell by next to nothing"], "notes_on_the_results": {"warnings": ["Alone, the slab of Si isn't fully reconstructed, and only its spins keep states out of the depths of its gap. Its bare levels, the dipole and the work may therefore be far from a real surface's, and so may the line-up where the crystals hardly bond.", "The dangling bonds' spins were started only in the collinear ways that the method names, on structures that were found without them. r²SCAN often favours magnetism too much, and the real face may have none."]}, "run_times": ["structure search with the learned potential PET-MAD and D3 (131 atoms): 234 s on 16 vCPUs (AMD EPYC).", "r²SCAN+rVV10 potentials and edges of a bulk crystal in our DFT code, 2 runs (2 to 3 atoms): 4 to 5 s each on 16 vCPUs (AMD EPYC, Intel Xeon).", "HSE06 band edges of a bulk crystal in our DFT code, 2 runs (2 to 3 atoms): 6 to 9 s each on 16 vCPUs (AMD EPYC, Intel Xeon).", "r²SCAN+rVV10 relaxation of a slab in our DFT code, 3 runs (63 to 131 atoms): 53 to 642 s each on 16 vCPUs (AMD EPYC).", "r²SCAN+rVV10 single point of a slab in our DFT code, 3 runs (63 to 131 atoms): 35 to 233 s each on 16 vCPUs (AMD EPYC).", "r²SCAN+rVV10 single point of a slab, from further starts of its spins, in our DFT code, 4 runs (68 to 131 atoms): 54 to 391 s each on 16 vCPUs (AMD EPYC).", "r²SCAN+rVV10 relaxation of a slab, from further starts of its spins, in our DFT code (68 atoms): 200 s on 16 vCPUs (AMD EPYC).", "HSE06 band edges of Mg₂Ge, at listed points and over the zone, in our DFT code (3 atoms): 7 s on 16 vCPUs (AMD EPYC).", "HSE06 band edges of Si, at listed points and over the zone, in our DFT code (2 atoms): 7 s on 16 vCPUs (AMD EPYC)."]}